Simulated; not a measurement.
{"formula": "Ba7Rh(BO3)6", "space_group": "R-3", "property": "magnetic ground state among collinear orders", "method": {"name": "r²SCAN", "program": "dft", "known_error": "On insulators without a U in our tests, it told rightly whether a magnet has a net moment or is an antiferromagnet in 124 of 135, missed measured ordered moments by 0.4 μB on average, and gave an order to 9 of 22 that really have none. Its competing phases and elements may have used any of our builds. Put on one zero, their energies agreed within 0.13 meV per atom in nine of ten, but about one magnetic run in fifty ended in another state."}, "notes": ["The moments are spins alone, and a site's is that within a sphere whose radius is about 0.4 of its atom's shortest bond. That holds only a third to three quarters of a 4d or 5d ion's spin.", "A label such as O2 counts that element's sites, in the structure's order."], "caution": "Some of these results are doubtful; see the notes after them.", "structure": {"cell": {"a": 13.04, "c": 9.56}, "sites": [["Ba", "3a", 0, 0, 0], ["Ba", "18f", 0.0374, 0.4688, 0.2999], ["Rh", "3b", 0, 0, 0.5], ["B", "18f", 0.0575, 0.1885, 0.2538], ["O", "18f", 0.0086, 0.2535, 0.2058], ["O", "18f", 0.0313, 0.1474, 0.3937], ["O", "18f", 0.035, 0.8653, 0.1772]], "relaxed_in": "r²SCAN", "starting_structure": "a guess, made by putting other elements into another crystal's structure, and relaxing or resizing it with learned potentials"}, "values": {"magnetic_order": "ferromagnetic", "kind_of_order_is_decided_in_this_method": false, "net_moment_μB_per_formula_unit": 1.0, "magnetisation_T": 0.025, "site_moments_μB": {"Rh": 0.52, "O2": [0.05, 0.0]}, "list_of_orders_from_another_structure_or_filling": [{"order": "spins opposed in all of the Rh–Rh pairs at 8.13 Å, none at 8.17 Å and none at 8.22 Å", "energy_meV_per_magnetic_atom": -0.1}, {"order": "spins opposed in all of the Rh–Rh pairs at 8.13 Å, all at 8.17 Å and all at 8.22 Å", "energy_meV_per_magnetic_atom": -0.1}, {"order": "parallel spins", "energy_meV_per_magnetic_atom": 0}, {"order": "spins opposed in none of the Rh–Rh pairs at 8.13 Å, none at 8.17 Å and all at 8.22 Å", "energy_meV_per_magnetic_atom": 0.0}]}, "ground_state": {"method": "r²SCAN", "program": "dft", "energy_above_hull_meV_per_atom": 0}, "notes_on_the_results": {"notes": ["By their coarse meshes of k-points, the list's energies can be several meV off.", "The runs in the list of orders had another structure, spin state or filling of the orbitals than the ground state, so their energies don't measure the coupling of its spins.", "The magnetic order is undecided, since the lowest states are too close to rank with confidence. One of them has opposed spins and no net moment, and the values are for another. The spins lie 8.1 Å or more apart and hardly couple, so they would be paramagnetic at all but the lowest temperatures.", "No state is clearly lower than this one, of those found from 12 collinear starts. The list's distances and energies, per Rh, are from rougher runs with fewer k-points, on one structure close to the final one. With the two compared states relaxed and with the full k-points, the best other state lies 0.1 meV per Rh lower. That is so slight that parallel spins are shown by convention. The list leaves out further states, from 0.0 up.", "Parallel spins gain 107 meV per Rh on leaving the crystal's symmetry, under which the electrons share a degenerate level's orbitals equally. That comes from filling some of those orbitals rather than others, together with the distortion, and mostly from the filling if the atoms hardly move.", "A distortion to a lower symmetry strains the crystal by up to 0.7% and shifts atoms by up to 0.05 Å, which is averaged out in the structure that is given. Before that averaging, Rh has 6 O (2 at 2.00, 2 at 2.01 and 2 at 2.07 Å).", "Holding a net 3 μB per Rh in place of 1 costs 1.8 eV with no atom moved, so that wasn't relaxed. Holding a net 5 μB per Rh in place of 1 costs 3.5 eV with no atom moved, so that wasn't relaxed.", "Without a U, the gap in r²SCAN of a compound with moments on an open d shell can be several times too narrow.", "The ground state leaves out spin–orbit coupling, which is strong on Rh, and can change or remove the moments, and with them the order and any gap."]}}